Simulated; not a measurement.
{"property": "nucleation of a metal on a surface: a small cluster, flat against heaped", "metal": "Co", "atoms": 2, "substrate": "monolayer MoTe₂", "series": ["Co clusters on monolayer MoTe₂, by the number of atoms", "Clusters of 2 atoms on monolayer MoTe₂, by the metal", "Clusters of 2 Co atoms, by the substrate"], "slab": "It's one free-standing layer. Its cell has 48 atoms.", "method": "Plane-wave PAW DFT in our DFT code, with a dipole correction, a 2×2 k-mesh and 0.03 eV of Gaussian smearing, from which the energies are extrapolated to none. r²SCAN+rVV10 (cutoff 510 eV) chose the structures. PBEsol (420 eV) and rev-vdW-DF2 (420 eV) relaxed those again wherever they give a value, with no wider search. Each of these has its own lattice constant. HSE06+D3(BJ) (420 eV) gives single points on r²SCAN+rVV10's structures. In our DFT code each final energy had a search for lower electronic states with collinear spins, which doesn't try every magnetic order. There is no spin–orbit, zero-point or thermal term, and no vibrations were calculated. The free atom is in each method's lowest state, which needn't be the real atom's.", "search": "The learned potentials PET-MAD-S v1.6.0 and PET-OMat-S v1.0.0 (with D3) and a third one relaxed 406 random, grown and altered starts, some of them as deep as the lone adatom, and any that split or came within 4.3 Å of its periodic image was dropped. r²SCAN+rVV10 at 450 eV on a 1×1 k-mesh shifted off Γ began to relax 15 of their low structures, and went on with 9, of which 6 had the full settings. A potential also chose some of the relaxations' steps, but every structure here ends on DFT's own forces (at most 0.06 eV/Å, or 0.08 in the other relaxed methods).", "definitions": "A cluster is heaped if an atom sits on top of others, or stands over 1.2 Å above one and clearly further from the slab, so an upright one counts. Any other is called flat, and can be tilted, puckered or even three-dimensional. Either may be a saddle. One under which a bond of the slab has parted counts apart, as reacted. Reactions, alloying and defects weren't searched for. But for their difference, the energies are of the lower of flat and heaped, and a positive binding is a gain.", "known_errors": "This method missed our own marks against measurements. In r²SCAN+rVV10, dimers' binding on metals had a median error of 47% (0.09 eV; always guessing the measured median gives 34%), too strong in 6 of 14, with the right sign in 10 of 11 changes over 0.1 eV. Lone atoms' binding, nearly all on metals, had a median error of 26% (0.53 eV; always guessing the measured median gives 15%), too strong in 21 of 26, with the right sign in 48 of 62 changes over 0.1 eV. Whether the flat cluster of six is the lower gave the observed wetting in 50 of 59 pairs, and wrongly said 'wets' in 9 and 'does not wet' in 0, while guessing that metals alone are wetted gets 50. No nitride, silica or passivated face was among these. A search of twice the effort from another seed, on 25 random pairs of this sort, ended over 0.1 eV lower for 8 of 129 structures and as much higher for 1 (by at most 1.2 eV, or 11% of that one's binding against free atoms). It found 6 forms that the first hadn't, and missed 3. With a denser mesh (and a metal one layer thicker) or a wider sheet, the binding per atom of 12 clusters of four against free atoms moved by at most 0.09 eV (2%). Heaped less flat moved by at most 0.11 eV (10% of its mean size), but for one case whose new search missed the lowest heap, by 2.0 eV.", "doubts": ["Some of these results are doubtful; see the notes after them."], "note": "Its flat form's atoms differ in height by 0.8 Å, so that form isn't a level layer. Its heaped form reaches 2.1 Å deeper than the flat one, into the surface or a hollow of it, and so isn't a mound on top.", "energies_eV": {"binding per atom, against lone adatoms": {"r²SCAN+rVV10": -0.39, "PBEsol": -0.5, "rev-vdW-DF2": -0.47, "HSE06+D3(BJ)": -0.36}, "binding of the last atom, against a lone adatom": {"r²SCAN+rVV10": -0.79, "PBEsol": -1.0, "rev-vdW-DF2": -0.94, "HSE06+D3(BJ)": -0.72}, "energy per atom over the bulk metal": {"r²SCAN+rVV10": 1.85, "PBEsol": 1.79, "rev-vdW-DF2": 1.76}, "binding per atom, against free atoms": {"r²SCAN+rVV10": 3.04, "PBEsol": 4.03, "rev-vdW-DF2": 3.41, "HSE06+D3(BJ)": 2.14}}, "agreement_on_the_sign": {"binding per atom, against lone adatoms": "all 4 methods agree"}, "changes_of_form": ["In PBEsol the heaped cluster became flat.", "In rev-vdW-DF2 the heaped cluster became flat."], "reacted_over_the_lowest_intact_in_r²SCAN+rVV10_eV": -1.67, "structures_in_r²SCAN+rVV10": {"surface_cell_ang": [[14.16, 0.0], [7.08, 12.26]], "flat": {"shape": "a line", "raised_atoms": 0, "distances_between_neighbours_ang": [2.34], "each_atom's_nearest_in_the_slab_ang": ["Te 2.59, Te 2.86, Te 2.86", "Te 2.35, Te 2.35, Te 2.42"], "heights_over_the_clean_slab's_highest_atom_but_H_ang": [1.85, 1.02], "largest_move_of_a_slab_atom_but_H_ang": 0.17, "bader_charge_e": 0.21, "atoms'_Hirshfeld_moments_muB": [2.1, -0.7], "moment_of_the_cell_muB": 2.0, "highest_filled_and_lowest_empty_level_on_the_mesh_from_the_vacuum_eV": [-4.33, -3.77], "binding_within_the_cluster_lifted_off_and_frozen_eV": 1.93, "binding_of_that_frozen_cluster_to_the_slab_eV": 2.39, "distance_to_its_periodic_image_ang": 12.3, "atoms_from_its_middle_ang": ["Co -0.95 -0.55 0.41", "Co 0.95 0.55 -0.41"], "nearest_slab_atoms_ang": ["Te -0.87 1.70 -1.35", "Te 1.03 -1.61 -1.35", "Te 2.87 1.66 -1.37", "Te -2.50 -1.44 -1.46", "Mo 0.98 0.57 -3.14"]}, "heaped": {"shape": "a line", "raised_atoms": 1, "distances_between_neighbours_ang": [2.66], "each_atom's_nearest_in_the_slab_ang": ["Te 2.42, Te 2.42, Te 2.46, Mo 2.63", "Mo 2.26, Mo 2.43, Mo 2.43, Te 2.53, Te 2.55, Te 2.55"], "heights_over_the_clean_slab's_highest_atom_but_H_ang": [0.85, -1.08], "largest_move_of_a_slab_atom_but_H_ang": 0.37, "bader_charge_e": 0.05, "atoms'_Hirshfeld_moments_muB": [1.6, 0.6], "moment_of_the_cell_muB": 2.0, "highest_filled_and_lowest_empty_level_on_the_mesh_from_the_vacuum_eV": [-4.64, -3.84], "binding_within_the_cluster_lifted_off_and_frozen_eV": 1.57, "binding_of_that_frozen_cluster_to_the_slab_eV": 4.52, "distance_to_its_periodic_image_ang": 12.8, "atoms_from_its_middle_ang": ["Co -0.79 0.46 0.96", "Co 0.79 -0.46 -0.96"], "nearest_slab_atoms_ang": ["Mo -1.08 0.62 -1.64", "Te -0.94 -1.86 0.28", "Te 1.14 1.74 0.28", "Mo 2.87 0.61 -1.62", "Mo 0.91 -2.80 -1.61", "Te -2.82 1.63 0.22", "Te 2.74 -1.58 0.20", "Te -0.86 -1.52 -3.33", "Te 0.89 1.51 -3.33", "Te 2.62 -1.51 -3.35"]}, "reacted": {"shape": "a line", "distances_between_neighbours_ang": [2.51], "each_atom's_nearest_in_the_slab_ang": ["Te 2.56, Te 2.56, Mo 2.61, Te 2.61, Te 2.61, Mo 2.63", "Te 2.56, Te 2.56, Te 2.61, Te 2.61, Mo 2.61, Mo 2.63"], "heights_over_the_clean_slab's_highest_atom_but_H_ang": [-1.79, -1.79], "slab_bonds_parted": {"Mo–Te": 2}, "largest_move_of_a_slab_atom_but_H_ang": 1.62, "bader_charge_e": 0.13, "atoms'_Hirshfeld_moments_muB": [1.2, 1.2], "moment_of_the_cell_muB": 2.0, "highest_filled_and_lowest_empty_level_on_the_mesh_from_the_vacuum_eV": [-4.69, -4.34], "distance_to_its_periodic_image_ang": 11.7, "atoms_from_its_middle_ang": ["Co -1.25 0.00 0.00", "Co 1.25 0.00 0.00"], "nearest_slab_atoms_ang": ["Te 0.00 -1.42 1.72", "Te 0.00 -1.42 -1.72", "Mo -3.75 0.74 0.00", "Te -1.94 1.72 1.83", "Te -1.94 1.72 -1.83", "Te 1.94 1.72 -1.83", "Te 1.94 1.72 1.83", "Mo 3.75 0.74 0.00", "Mo 0.00 2.31 0.00", "Mo -1.82 -2.57 0.00", "Mo 1.82 -2.57 0.00", "Te 3.56 -1.38 -1.76", "Te 3.56 -1.38 1.76", "Te -3.57 -1.38 -1.76", "Te -3.57 -1.38 1.76"]}}, "states_in_HSE06+D3(BJ)": {"flat": {"moment_of_the_cell_muB": 4.0, "highest_filled_and_lowest_empty_level_on_the_mesh_from_the_vacuum_eV": [-4.2, -3.46]}, "heaped": {"moment_of_the_cell_muB": 2.0, "highest_filled_and_lowest_empty_level_on_the_mesh_from_the_vacuum_eV": [-4.89, -3.56]}, "clean slab": {"band_edges_from_the_vacuum_on_a_3x3_mesh_through_Gamma_eV": [-5.21, -3.7]}}, "lone_adatom": {"binding_against_the_free_atom_eV": {"r²SCAN+rVV10": 3.43, "PBEsol": 4.53, "rev-vdW-DF2": 3.88, "HSE06+D3(BJ)": 2.5}, "in_r²SCAN+rVV10": {"each_atom's_nearest_in_the_slab_ang": ["Mo 2.34, Mo 2.38, Mo 2.38, Te 2.54, Te 2.54, Te 2.54"], "heights_over_the_clean_slab's_highest_atom_but_H_ang": [-1.4], "largest_move_of_a_slab_atom_but_H_ang": 0.31, "bader_charge_e": -0.07, "atoms'_Hirshfeld_moments_muB": [0.9], "moment_of_the_cell_muB": 1.0, "highest_filled_and_lowest_empty_level_on_the_mesh_from_the_vacuum_eV": [-4.79, -4.14]}}, "free_atom's_unpaired_electrons": {"r²SCAN+rVV10": 3.0, "PBEsol": 3.0, "rev-vdW-DF2": 3.0, "HSE06+D3(BJ)": 3.0, "r²SCAN+rVV10 in VASP": 3.0}, "bulk_metal_cohesive_energy_eV": {"r²SCAN+rVV10": 4.89, "PBEsol": 5.82, "rev-vdW-DF2": 5.17}, "fcc_Co_over_the_hcp_that_is_the_reference_eV": {"r²SCAN+rVV10": -0.04, "PBEsol": 0.02, "rev-vdW-DF2": 0.02}, "clean_slab_in_r²SCAN+rVV10": {"band_edges_from_the_vacuum_on_a_3x3_mesh_through_Gamma_eV": [-5.07, -3.9]}, "notes_on_the_results": {"doubts": ["The lone adatom lies 1.4 Å below the slab's highest atom but H, and so in the surface or a hollow of it.", "An atom of the heaped cluster lies 1.1 Å below the slab's highest atom but H, and so in the surface or a hollow of it.", "In r²SCAN+rVV10 the lone adatom has sunk into the surface, while 1 of the 2 atoms of the cluster that the energies use lies over 1.5 Å higher. So its bindings against lone adatoms include the cost of bringing those up, and don't say how atoms bind when they meet on top of the surface.", "With 2 Co, a flat structure that was about 1.7 eV lower on the rough settings didn't keep that form as it was relaxed further. So the flat one that is left lies high, and the energies that would rest on it are left out.", "With 2 Co a reacted structure lies lower in r²SCAN+rVV10, so the intact ones that the energies use are only metastable."]}, "run_times": ["relaxations with a learned potential, and not DFT, 6 runs (49 to 50 atoms): 1 to 7 s each on one shared H100.", "search for a cluster's structures on the learned potential PET-MAD-S v1.6.0, 2 runs (49 to 50 atoms): 108 to 186 s each on 8 vCPUs (AMD EPYC).", "search for a cluster's structures on the learned potential PET-OMat-S v1.0.0, 2 runs (49 to 50 atoms): 112 to 249 s each on 8 vCPUs (AMD EPYC).", "r²SCAN+rVV10 points of a first look at a cluster, in our DFT code, 6 runs (49 to 50 atoms): 170 to 1,065 s each on 8 vCPUs (AMD EPYC, AMD EPYC 9755, Intel Xeon).", "r²SCAN+rVV10 points of a first look at a cluster (first steps chosen on PET-MAD-S v1.6.0, corrected to them), in our DFT code, 5 runs (49 to 50 atoms): 242 to 837 s each on 8 vCPUs (AMD EPYC 9755, Intel Xeon).", "r²SCAN+rVV10 points of a first look at a cluster (first steps chosen on PET-OMat-S v1.0.0, corrected to them), in our DFT code, 7 runs (49 to 50 atoms): 362 to 936 s each on 8 vCPUs (AMD EPYC, AMD EPYC 9755, Intel Xeon).", "r²SCAN+rVV10 points that relax a cluster (first steps chosen on PET-OMat-S v1.0.0, corrected to them), in our DFT code, 3 runs (49 to 50 atoms): 283 to 1,107 s each on 8 vCPUs (AMD EPYC 9755, Intel Xeon).", "r²SCAN+rVV10 points that relax a cluster (first steps chosen on PET-MAD-S v1.6.0, corrected to them), in our DFT code, 3 runs (50 atoms): 519 to 1,348 s each on 8 vCPUs (AMD EPYC, Intel Xeon).", "r²SCAN+rVV10 points that relax a cluster, with the search for lower states (first steps chosen on PET-MAD-S v1.6.0, corrected to them), in our DFT code, 2 runs (50 atoms): 2,747 to 2,748 s each on 16 vCPUs (Intel Xeon).", "r²SCAN+rVV10 points that relax a cluster, with the search for lower states (first steps chosen on PET-OMat-S v1.0.0, corrected to them), in our DFT code, 2 runs (49 to 50 atoms): 866 to 1,542 s each on 16 vCPUs (Intel Xeon).", "r²SCAN+rVV10 points that relax a cluster, in our DFT code, 2 runs (50 atoms): 197 to 271 s each on 8 vCPUs (AMD EPYC).", "r²SCAN+rVV10 points that relax a cluster, with the search for lower states, in our DFT code, 2 runs (50 atoms): 967 to 2,372 s each on 16 vCPUs (AMD EPYC, Intel Xeon).", "search for a cluster's structures at the lone adatom's depth, on the learned potential PET-MAD-S v1.6.0, 2 runs (50 atoms): 65 to 91 s each on 16 vCPUs (AMD EPYC).", "search for a cluster's structures at the lone adatom's depth, on the learned potential PET-OMat-S v1.0.0, 2 runs (50 atoms): 39 to 47 s each on 16 vCPUs (Intel Xeon).", "r²SCAN+rVV10 points of a first look at a cluster (first steps chosen on PET-MAD-S v1.6.0, corrected to them), in our DFT code, 2 runs (50 atoms): 30 to 33 s each on one H100.", "r²SCAN+rVV10 points of a first look at a cluster (first steps chosen on PET-OMat-S v1.0.0, corrected to them), in our DFT code (50 atoms): 20 s on one H100.", "r²SCAN+rVV10 points that relax a cluster (first steps chosen on PET-OMat-S v1.0.0, corrected to them), in our DFT code (50 atoms): 21 s on one H100.", "r²SCAN+rVV10 points that relax a cluster (first steps chosen on PET-MAD-S v1.6.0, corrected to them), in our DFT code (50 atoms): 21 s on one H100.", "r²SCAN+rVV10 points that relax a cluster, with the search for lower states (first steps chosen on PET-OMat-S v1.0.0, corrected to them), in our DFT code (50 atoms): 75 s on one H100.", "PBEsol points that relax a cluster, with the search for lower states, in our DFT code (50 atoms): 409 s on 16 vCPUs (AMD EPYC).", "rev-vdW-DF2 points that relax a cluster, with the search for lower states, in our DFT code (50 atoms): 498 s on 16 vCPUs (AMD EPYC).", "HSE06+D3(BJ) single point of a cluster on its slab, with the search for lower states, in our DFT code, 3 runs (49 to 50 atoms): 71 to 148 s each on one H100.", "r²SCAN+rVV10 single points of a cluster lifted off its slab, with the search for lower states, in our DFT code, 2 runs (2 atoms): 308 to 396 s each on 8 vCPUs (Intel Xeon).", "PBEsol points that relax a cluster, with the search for lower states (first steps chosen on PET-MAD-S v1.6.0, corrected to them), in our DFT code (50 atoms): 391 s on 16 vCPUs (AMD EPYC).", "rev-vdW-DF2 points that relax a cluster, with the search for lower states (first steps chosen on PET-MAD-S v1.6.0, corrected to them), in our DFT code (50 atoms): 430 s on 16 vCPUs (AMD EPYC).", "r²SCAN+rVV10 scan of a sheet's lattice constant in our DFT code (3 atoms): 17 s on 8 vCPUs (AMD EPYC).", "r²SCAN+rVV10 relaxation of a clean slab in our DFT code (48 atoms): 267 s on 16 vCPUs (AMD EPYC).", "test of whether clusters break a slab's bonds, on the learned potential PET-MAD-S v1.6.0 (52 atoms): 112 s on 4 vCPUs (Intel Xeon).", "test of whether clusters break a slab's bonds, on the learned potential PET-OMat-S v1.0.0 (52 atoms): 92 s on 4 vCPUs (Intel Xeon).", "PBEsol scan of a sheet's lattice constant in our DFT code (3 atoms): 17 s on 8 vCPUs (AMD EPYC).", "PBEsol relaxation of a clean slab in our DFT code, 2 runs (48 atoms): 13 to 83 s each on 16 vCPUs (AMD EPYC).", "PBEsol points that relax a cluster, with the search for lower states (first steps chosen on PET-OMat-S v1.0.0, corrected to them), in our DFT code (49 atoms): 634 s on 16 vCPUs (Intel Xeon Platinum 8259CL).", "rev-vdW-DF2 scan of a sheet's lattice constant in our DFT code (3 atoms): 22 s on 8 vCPUs (AMD EPYC).", "rev-vdW-DF2 relaxation of a clean slab in our DFT code, 2 runs (48 atoms): 18 to 296 s each on 16 vCPUs (AMD EPYC, Intel Xeon).", "rev-vdW-DF2 points that relax a cluster, with the search for lower states (first steps chosen on PET-OMat-S v1.0.0, corrected to them), in our DFT code (49 atoms): 376 s on 16 vCPUs (Intel Xeon).", "r²SCAN+rVV10 single point of a clean slab, with the search for lower states, in our DFT code (48 atoms): 254 s on 16 vCPUs (AMD EPYC).", "r²SCAN+rVV10 states of a free atom in our DFT code (1 atoms): 152 s on 8 vCPUs (AMD EPYC).", "r²SCAN+rVV10 relaxation of a bulk metal in our DFT code, 2 runs (1 to 2 atoms): 13 to 14 s each on 8 vCPUs (AMD EPYC).", "r²SCAN+rVV10 single point of a clean slab, for its band edges, in our DFT code (48 atoms): 7 s on one H200.", "PBEsol single point of a clean slab, with the search for lower states, in our DFT code (48 atoms): 52 s on 16 vCPUs (AMD EPYC).", "PBEsol states of a free atom in our DFT code (1 atoms): 26 s on 8 vCPUs (AMD EPYC).", "PBEsol relaxation of a bulk metal in our DFT code, 2 runs (1 to 2 atoms): 9 to 10 s each on 8 vCPUs (AMD EPYC).", "rev-vdW-DF2 single point of a clean slab, with the search for lower states, in our DFT code (48 atoms): 66 s on 16 vCPUs (AMD EPYC).", "rev-vdW-DF2 states of a free atom in our DFT code (1 atoms): 109 s on 8 vCPUs (AMD EPYC).", "rev-vdW-DF2 relaxation of a bulk metal in our DFT code, 2 runs (1 to 2 atoms): 8 to 12 s each on 8 vCPUs (AMD EPYC).", "HSE06+D3(BJ) single point of a clean slab, with the search for lower states, in our DFT code (48 atoms): 43 s on one H200.", "HSE06+D3(BJ) states of a free atom in our DFT code (1 atoms): 49 s on 8 vCPUs (AMD EPYC).", "HSE06+D3(BJ) single point of a clean slab, for its band edges, in our DFT code (48 atoms): 14 s on one H200."]}